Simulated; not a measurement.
{"series": "Adsorption of SF6 on Si(111)", "what_changes": "how the surface is ended", "about": "These values are gathered from the members' own records, and the series may have further members that aren't given here. A pair of members is compared in the methods that have both. The methods disagree on it if two put it in opposite orders, each by more than any stated margin, and it's otherwise too close to tell if one is within that margin. Signs are counted likewise. A percentage is null where the mean size is within the margin. Agreement between methods doesn't show that they're right.", "quantities": [{"quantity": "adsorption energy, in eV", "methods_and_checks": ["Plane-wave PAW DFT, with one adsorbate in a periodic slab's cell. A learned potential proposed the poses, r²SCAN+rVV10 relaxed the best, and the other functionals took its lowest structure, which they relaxed again on metals and left as it was elsewhere, so another form may be lower in them. Each value is for the lowest structure found in which the adsorbate stays whole, counted from the clean slab and the free adsorbate, and is negative for binding. A member that reacted in every start, or in effect in its lowest structure, is missing. Reactions weren't searched for and no barrier was calculated, so a member with no remark on a lower product may be only metastable too. Members can also differ in their cell, as each one's coverage shows, and unlike surfaces in their slab's thickness and in how fully they're ended."], "members": [{"member": "Si(111), with one CH₃ on each top Si atom", "note": "0.9 per nm²; no bond to the surface; its class is unchecked against measurements", "r²SCAN+rVV10": -0.19, "rev-vdW-DF2": -0.15, "RPBE-D3": -0.15, "HSE06-D3": -0.16, "ωB97M-V": -0.19}, {"member": "Si(111), with one Cl on each top Si atom", "note": "0.9 per nm²; no bond to the surface; its class is unchecked against measurements", "r²SCAN+rVV10": -0.19, "rev-vdW-DF2": -0.14, "RPBE-D3": -0.14, "HSE06-D3": -0.16, "ωB97M-V": -0.18}, {"member": "Si(111), with one H on each top Si atom", "note": "0.9 per nm²; no bond to the surface; its class is unchecked against measurements", "r²SCAN+rVV10": -0.17, "rev-vdW-DF2": -0.15, "RPBE-D3": -0.15, "HSE06-D3": -0.18, "ωB97M-V": -0.18}], "agreement": {"margin": 0.05, "all methods": {"on_each_member's_sign": {"agree": 3, "disagree": 0}, "on_each_pair's_order": {"agree": 0, "disagree": 0, "too_close_to_tell": 3}}, "rev-vdW-DF2 against r²SCAN+rVV10": {"on_each_member's_sign": {"agree": 3, "disagree": 0}, "on_each_pair's_order": {"agree": 0, "disagree": 0, "too_close_to_tell": 3}, "mean_difference": 0.0367, "mean_absolute_difference_as_percent_of_the_mean_size": 20.0, "mean_absolute_difference_in_changes_between_members_as_percent_of_their_mean_size": null}, "RPBE-D3 against r²SCAN+rVV10": {"on_each_member's_sign": {"agree": 3, "disagree": 0}, "on_each_pair's_order": {"agree": 0, "disagree": 0, "too_close_to_tell": 3}, "mean_difference": 0.0367, "mean_absolute_difference_as_percent_of_the_mean_size": 20.0, "mean_absolute_difference_in_changes_between_members_as_percent_of_their_mean_size": null}, "HSE06-D3 against r²SCAN+rVV10": {"on_each_member's_sign": {"agree": 3, "disagree": 0}, "on_each_pair's_order": {"agree": 0, "disagree": 0, "too_close_to_tell": 3}, "mean_difference": 0.0167, "mean_absolute_difference_as_percent_of_the_mean_size": 12.7, "mean_absolute_difference_in_changes_between_members_as_percent_of_their_mean_size": null}, "ωB97M-V against r²SCAN+rVV10": {"on_each_member's_sign": {"agree": 3, "disagree": 0}, "on_each_pair's_order": {"agree": 0, "disagree": 0, "too_close_to_tell": 3}, "mean_difference": 0.0, "mean_absolute_difference_as_percent_of_the_mean_size": 3.6, "mean_absolute_difference_in_changes_between_members_as_percent_of_their_mean_size": null}}}]}